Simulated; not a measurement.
{"property": "ideal tensile strength", "host": "Cu", "host_structure": "fcc", "load": "tension along [1 1 0]", "guest": "Sc on 1 of 16 Cu sites", "cell": "Cu15Sc", "series": ["The ideal strength of fcc Cu in tension along [1 1 0], with a guest on 1 of 16 Cu sites", "The ideal strength of fcc Cu in tension along [1 1 0], by its share of Sc on Cu sites"], "definition": "The crystal is stretched along [1 1 0], which is z, with its atoms and the other five stresses relaxed. The x axis is along [0 0 1]. The guests form an ordered, neutral superlattice, whether or not so much would dissolve. Its planes of guests can set the peak, so a random solution's strength may be quite different. The ideal strength is the first peak of the true stress against the engineering strain, along a path that keeps the cell's periodicity and the symmetry that the load leaves. It is an upper bound for a crystal with no defects, and real ones usually fail far below it.", "method": "r²SCAN, PBEsol and RPBE each relaxed the crystal and followed its own path, in VASP 6.6.1 (a patched build), in a cell of 16 atoms with 729 k-points and Methfessel–Paxton smearing of 0.5 eV. All values are from plane waves to 600 eV and the PAW datasets Cu_GW and Sc_sv_GW. Stresses were corrected for the basis's Pulay stress. An optimiser of ours relaxed whatever the load's symmetry leaves free, until what was left should change the stress by about 1% or 0.02 GPa, though a point, even the peak, can be some 6% high where the crystal is about to give way. The highest point was then nudged, within that symmetry, and relaxed again more tightly. A fall of under 2% or 0.12 GPa isn't counted as a peak. The peak is the highest calculated point, so its strain can be off by half a step, and its stress can be about 2% low. The runs had no spin, and at the highest stress a start from parallel moments found no lower state. With no load, the cell was also relaxed from a shake, which found nothing over 0.015 eV lower. The pure host's path, on its own usual k-mesh, was tested near its highest stress, and further back if it was unstable there. The test took the phonons by finite displacements (Phonopy), at the 32 wavevectors of a supercell of 32 atoms with 288 k-points, and long waves in every direction from the elastic constants under that stress. It misses instabilities at other wavevectors, and any that has healed by that strain. Wavevectors are in the conventional cell's reciprocal vectors. There is no spin–orbit coupling, zero-point motion or temperature.", "known_errors": "Values of this sort haven't been checked against measurements. In a sample of cases, a finer k-mesh with less smearing moved most peaks by under 1%, but several metals' by up to 7%. Where a curve pauses, the mesh can also decide whether that pause counts as the first peak, and so change the value severalfold. Single points in a second code, our DFT code, on the same structures gave most peak stresses within 2%, and all over 1 GPa within 6%. A metal's first slope is less certain than its peak. In tests of a metal with a guest, the finer mesh moved changes from the pure host of under 20% by up to 2 percentage points, so a smaller change means little.", "peak_stress_GPa": {"r2SCAN": 4.01, "PBEsol": 4.29, "RPBE": 3.36}, "agreement": "The methods span 0.93 GPa, or 24% of their mean size.", "strain_at_the_peak_percent": {"r2SCAN": 6.2, "PBEsol": 6.2, "RPBE": 6.2}, "how_the_path_ends": {"r2SCAN, PBEsol and RPBE": "The stress passes through a smooth peak."}, "earlier_instability": "Whether a distortion that the path forbids sets in earlier wasn't tested. In r²SCAN, in the pure host, no tested phonon or long wave is clearly unstable at a strain of 6.2%, where the stress is 98% of its highest.", "pure_host_peak_stress_on_the_same_k_points_GPa": {"r2SCAN": 5.43, "PBEsol": 5.67, "RPBE": 4.43}, "change_from_the_pure_host_percent": {"r2SCAN": -26.1, "PBEsol": -24.4, "RPBE": -24.1}, "agreement_on_the_change": "The methods agree on the sign. They span 2 percentage points, or 8% of their mean size.", "unstrained_crystal": {"space_group": "Im-3m (229)", "conventional_cell_to_which_the_indices_refer_as_a_mean_over_the_supercell": {"r2SCAN": {"a_ang": 3.634}, "PBEsol": {"a_ang": 3.621}, "RPBE": {"a_ang": 3.733}}, "volume_that_the_guest_adds_good_to_about_1_r2SCAN_ang3": 9.5, "structure_r2SCAN": {"cell_ang": [[3.634, 0.0, 5.14], [3.634, -5.14, 0.0], [3.634, 5.14, 0.0]], "atoms_ang": ["Cu 1.857 1.313 1.313", "Cu 3.634 2.570 2.570", "Cu 5.411 3.826 3.826", "Cu 1.857 -1.313 1.313", "Cu 3.634 0.000 2.513", "Cu 5.492 1.313 3.826", "Cu 3.634 2.513 0.000", "Cu 3.634 -2.570 2.570", "Cu 5.492 -1.313 3.826", "Cu 3.634 0.000 0.000", "Cu 5.411 1.313 1.313", "Cu 5.411 -3.826 3.826", "Cu 3.634 -2.513 0.000", "Cu 5.411 -1.313 1.313", "Cu 7.269 0.000 2.627", "Sc 0.000 0.000 0.000"]}}, "path_r2SCAN": {"columns": ["strain_percent", "stress_GPa", "energy_meV_per_atom", "volume_change_percent", "strain_along_x_percent", "strain_along_y_percent", "the_Cu–Cu_bond_that_stretches_most_ang"], "rows": ["0.0 | 0.0 | 0.0 | 0.0 | 0.0 | 0.0 | 2.513", "1.0 | 1.21 | 0.5 | 0.3 | -0.9 | 0.2 | 2.543", "2.5 | 2.6 | 2.6 | 0.6 | -2.2 | 0.5 | 2.591", "3.8 | 3.37 | 5.3 | 0.9 | -3.4 | 0.7 | 2.631", "4.4 | 3.65 | 6.9 | 1.0 | -4.1 | 0.9 | 2.652", "5.0 | 3.88 | 8.6 | 1.1 | -4.7 | 1.1 | 2.673", "6.2 | 4.01 | 12.1 | 1.2 | -6.1 | 1.5 | 2.715", "7.5 | 3.85 | 15.6 | 1.3 | -7.7 | 2.1 | 2.759", "10.0 | 2.65 | 21.6 | 1.0 | -11.8 | 4.1 | 2.845"]}, "path_PBEsol_strain_percent_and_stress_GPa": "0.0 -0.04; 1.0 1.25; 2.5 2.7; 5.0 4.09; 6.2 4.29; 7.5 4.16", "path_RPBE_strain_percent_and_stress_GPa": "0.0 -0.05; 1.0 0.92; 2.5 2.11; 5.0 3.22; 6.2 3.36; 7.5 3.3; 10.0 2.54", "at_the_highest_stress_r2SCAN": {"space_group": "Fmmm (69)", "stresses_xx_yy_zz_yz_xz_xy_GPa_tension_positive": [0.03, 0.0, 4.01, 0.0, 0.0, 0.0], "bonds_in_the_cell_with_their_lengths_unstrained_and_here_ang": ["2 Cu–Cu: 2.51 to 2.71", "4 Cu–Cu: 2.63 to 2.83", "4 Cu–Cu: 2.57 to 2.73", "4 Cu–Cu: 2.51 to 2.64", "2 Cu–Sc: 2.63 to 2.74", "2 Cu–Cu: 2.51 to 2.56", "4 Cu–Cu: 2.63 to 2.68", "7 more sets", "8 Cu–Cu: 2.57 to 2.53", "8 Cu–Cu: 2.51 to 2.47", "8 Cu–Cu: 2.63 to 2.58"], "structure": {"cell_ang": [[3.413, 0.0, 5.459], [3.413, -5.217, 0.0], [3.413, 5.217, 0.0]], "atoms_ang": ["Cu 1.752 1.338 1.413", "Cu 3.413 2.608 2.730", "Cu 5.073 3.879 4.047", "Cu 1.752 -1.338 1.413", "Cu 3.413 0.000 2.715", "Cu 5.165 1.338 4.047", "Cu 3.413 2.561 0.000", "Cu 3.413 -2.608 2.730", "Cu 5.165 -1.338 4.047", "Cu 3.413 0.000 0.000", "Cu 5.073 1.338 1.413", "Cu 5.073 -3.879 4.047", "Cu 3.413 -2.561 0.000", "Cu 5.073 -1.338 1.413", "Cu 6.826 0.000 2.745", "Sc 0.000 0.000 0.000"]}}, "run_times": ["r²SCAN relaxation of the crystal, in VASP, 2 runs (1 atoms): 19 to 227 s each on 16 vCPUs (AMD EPYC).", "r²SCAN relaxations of the crystal with its guest, in VASP (16 atoms): 1,422 s on 32 vCPUs (AMD EPYC).", "r²SCAN relaxations along the path, in VASP, 7 runs (16 atoms): 1,351 to 2,283 s each on 32 vCPUs (AMD EPYC, Intel Xeon).", "r²SCAN relaxations along the path, in VASP, 3 runs (1 atoms): 494 to 1,448 s each on 16 vCPUs (AMD EPYC).", "r²SCAN phonons and stiffness of the unstrained crystal, in VASP (32 atoms): 7,975 s on 32 vCPUs (AMD EPYC).", "r²SCAN phonons and stiffness of the strained crystal, in VASP (32 atoms): 3,327 s on 32 vCPUs (AMD EPYC).", "r²SCAN single point at the peak, and a trial of moments, in VASP (16 atoms): 1,078 s on 32 vCPUs (Intel Xeon).", "PBEsol relaxation of the crystal, in VASP (16 atoms): 295 s on 32 vCPUs (AMD EPYC).", "PBEsol relaxations along the path, in VASP, 3 runs (16 atoms): 1,204 to 1,365 s each on 32 vCPUs (AMD EPYC).", "PBEsol relaxation of the crystal, in VASP (1 atoms): 31 s on 16 vCPUs (AMD EPYC).", "PBEsol relaxations along the path, in VASP (1 atoms): 369 s on 16 vCPUs (AMD EPYC).", "RPBE relaxation of the crystal, in VASP (16 atoms): 340 s on 32 vCPUs (AMD EPYC).", "RPBE relaxations along the path, in VASP, 5 runs (16 atoms): 725 to 2,320 s each on 32 vCPUs (AMD EPYC, Intel Xeon).", "RPBE relaxation of the crystal, in VASP (1 atoms): 19 s on 16 vCPUs (AMD EPYC).", "RPBE relaxations along the path, in VASP (1 atoms): 271 s on 16 vCPUs (AMD EPYC)."]}